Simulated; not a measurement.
{"formula": "Y6MoSb2", "space_group": "P-62m", "property": "orbital make-up of the electronic states", "method": {"name": "r²SCAN+rVV10, with Löwdin's projections of the states", "program": "our DFT code", "known_error": "In our tests on 61 crystals, our DFT code and VASP agreed within 0.05 eV on a centre and 1 point on a share nine times in ten, but another choice of orbitals often changes a share by 10 to 60% of itself, and typically moves a centre by 0.1 eV, or by 0.3 for an early metal's d and 0.7 for a metal's p."}, "notes": ["Our DFT code projects the states on free atoms' orbitals, made orthogonal by Löwdin's method, and our own script averages over energy, so counts and shares are approximate.", "A shell's centre is the mean energy of the middle 80% of its filled states, over all its element's atoms, and its marks are the means around their 10% and 90% points. Its count includes its share of the bonds, so a formally empty shell has one too.", "Energies are from the Fermi level, and states are counted down to −17 eV. A shell may have gaps between its marks, so its centre is a mean and needn't be a level. Weight in a distant band can pull a mark far out, and the centre too.", "Densities of states are of both spins, and are converged to about 5%, except beside narrow peaks and in dips. Those at the Fermi level are averaged over about 0.1 eV, so beside a steep edge they take in its tail.", "The rest of the states lies in shells that aren't named, such as most elements' outer s, or in no orbital, as between the atoms. Most metals' empty p shells aren't projected on, so their neighbours' counts and shares take in part of that weight.", "The d shell of Y is wide enough to take in part of the neighbours' states, so its weight in the filled states and at the Fermi level can be too high.", "These states are calculated without spin–orbit coupling, which would split Sb 5p."], "caution": "The crystal's structure or ground state is in some doubt; see the notes after the results.", "structure": {"cell": {"a": 8.149, "c": 4.346}, "sites": [["Y", "3f", 0.4019, 0, 0], ["Y", "3g", 0.7609, 0, 0.5], ["Mo", "1a", 0, 0, 0], ["Sb", "2d", "1/3", "2/3", 0.5]], "relaxed_in": "r²SCAN+rVV10", "starting_structure": "a guess, made by putting other elements into another crystal's structure, and relaxing or resizing it with learned potentials"}, "values": {"filled_shells": {"Y 4d": {"electrons_per_atom": 2.0, "centre_eV": -1.6, "lower_mark_eV": -4.5, "upper_mark_eV": -0.3}, "Mo 4d": {"electrons_per_atom": 5.5, "centre_eV": -1.32, "lower_mark_eV": -1.8, "upper_mark_eV": -0.8}, "Sb 5s": {"electrons_per_atom": 1.5, "centre_eV": -9.81, "lower_mark_eV": -10.1, "upper_mark_eV": -8.7}, "Sb 5p": {"electrons_per_atom": 3.9, "centre_eV": -3.07, "lower_mark_eV": -4.2, "upper_mark_eV": -1.5}}, "states_at_the_fermi_level_per_eV_per_atom": 0.52, "mean_states_per_eV_per_atom_in_ranges_from_the_fermi_level": {"−1.5 to 0 eV": 1.0, "−0.3 to 0 eV": 0.63, "0 to 0.3 eV": 0.59, "0 to 1.5 eV": 0.91}, "shares_at_the_fermi_level_percent": {"Y 4d": 74, "Mo 4d": 6, "Sb 5p": 4, "the rest": 16}, "states_at_the_fermi_level_per_eV_per_atom_of_its_element": {"Y 4d": 0.58, "Mo 4d": 0.27, "Sb 5s": 0.011, "Sb 5p": 0.083}}, "ground_state": {"method": "r²SCAN+rVV10", "program": "our DFT code", "energy_above_hull_meV_per_atom": 41, "magnetic_order": "ferrimagnetic"}, "notes_on_the_results": {"notes": ["Within 1.5 eV of the Fermi level the density of states, per eV and atom and averaged over about 0.1 eV, is highest (1.98) at −1.40 eV. It stays above half of that from −1.63 to −1.12 eV, which reaches beyond those 1.5 eV. Within 1.5 eV of the Fermi level it is lowest (0.48) at +0.10 eV.", "The remaining notes are on the crystal's structure and ground state.", "DFT often gives a metal weak moments that the real one lacks, so this one's may not be real."]}, "run_times": {"this_property": ["Our DFT code, r²SCAN+rVV10 single point with density of states (9 atoms, 200 k-points, 1,500-point k-mesh for the density of states, spin-polarised): 79 s on 16 vCPUs (AMD EPYC)."]}}